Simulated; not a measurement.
{"property": "nucleation of a metal on a surface: a small cluster, flat against heaped", "metal": "Pt", "atoms": 2, "substrate": "bare cubic TaN(100), distorted", "series": ["Pt clusters on bare cubic TaN(100), distorted, by the number of atoms", "Clusters of 2 atoms on bare cubic TaN(100), distorted, by the metal", "Clusters of 2 Pt atoms, by the substrate"], "slab": "The slab was cut from the bulk crystal, with 3 atomic layers. The lowest is held at the bulk's places. Its cell has 96 atoms. Real cubic TaN has vacancies. This perfect, thin slab distorts, which in r²SCAN+rVV10 lifts one top N in four and lowers the energy by about 0.17 eV for each top Ta. That pattern is this cell's, not a measured one, and another functional or an adsorbate can change it. ", "method": "Plane-wave PAW DFT, with a dipole correction, a 3×3 k-mesh and 0.15 eV of Gaussian smearing, from which the energies are extrapolated to none. PBEsol (cutoff 510 eV) chose the structures. r²SCAN+rVV10 (570 eV) and RPBE (510 eV) relaxed those again wherever they give a value, with no wider search. All are on r²SCAN+rVV10's lattice. In the DFT code each final energy had a search for lower electronic states with collinear spins, which doesn't try every magnetic order. There is no spin–orbit, zero-point or thermal term, and no vibrations were calculated. The free atom is in each method's lowest state, which needn't be the real atom's.", "search": "The learned potentials PET-MAD-S v1.6.0 and PET-OMat-S v1.0.0 (with D3) and a third one relaxed 350 random, grown and altered starts, and any that split or came within 4.3 Å of its periodic image was dropped. PBEsol at 450 eV on a 2×2 k-mesh shifted off Γ began to relax 12 of their low structures, and went on with 8, of which 2 had the full settings. A potential also chose some of the relaxations' steps, but every structure here ends on DFT's own forces (at most 0.06 eV/Å, or 0.08 in the other relaxed methods). In r²SCAN+rVV10 the lone adatom is a lower one, at another site or spin than the one that is printed, from a separate search for its diffusion in the same cell. The clusters had no such search, so that is left out of the agreement on the binding's sign.", "definitions": "A cluster is heaped if an atom sits on top of others, or stands over 1.2 Å above one and clearly further from the slab, so an upright one counts. Any other is called flat, and can be tilted, puckered or even three-dimensional. Either may be a saddle. One under which a bond of the slab has parted counts apart, as reacted. Reactions, alloying and defects weren't searched for. But for their difference, the energies are of the lower of flat and heaped, and a positive binding is a gain.", "known_errors": "This method missed our own marks against measurements. In r²SCAN+rVV10, dimers' binding on metals had a median error of 47% (0.09 eV; always guessing the measured median gives 34%), too strong in 6 of 14, with the right sign in 10 of 11 changes over 0.1 eV. Lone atoms' binding, nearly all on metals, had a median error of 26% (0.53 eV; always guessing the measured median gives 15%), too strong in 21 of 26, with the right sign in 48 of 62 changes over 0.1 eV. Whether the flat cluster of six is the lower gave the observed wetting in 50 of 59 pairs, and wrongly said 'wets' in 9 and 'does not wet' in 0, while guessing that metals alone are wetted gets 50. No nitride, silica or passivated face was among these. A search of twice the effort from another seed, on 25 random pairs of this sort, ended over 0.1 eV lower for 8 of 129 structures and as much higher for 1 (by at most 1.2 eV, or 11% of that one's binding against free atoms). It found 6 forms that the first hadn't, and missed 3. With a denser mesh (and a metal one layer thicker) or a wider sheet, the binding per atom of 12 clusters of four against free atoms moved by at most 0.09 eV (2%). Heaped less flat moved by at most 0.11 eV (10% of its mean size), but for one case whose new search missed the lowest heap, by 2.0 eV.", "doubts": ["Some of these results are doubtful; see the notes after them."], "energies_eV": {"binding per atom, against lone adatoms": {"PBEsol": 0.3, "r²SCAN+rVV10": 0.24, "RPBE": 0.15}, "binding of the last atom, against a lone adatom": {"PBEsol": 0.6, "r²SCAN+rVV10": 0.48, "RPBE": 0.31}, "energy per atom over the bulk metal": {"PBEsol": 0.95, "r²SCAN+rVV10": 0.79, "RPBE": 0.47}, "binding per atom, against free atoms": {"PBEsol": 5.46, "r²SCAN+rVV10": 5.32, "RPBE": 4.36}}, "agreement_on_the_sign": {"binding per atom, against lone adatoms": "all 2 methods agree"}, "forms_not_found": {"heaped": "Of the heaped structures that PBEsol followed, 3 became flat."}, "reacted_over_the_lowest_intact_in_PBEsol_eV": -0.21, "structures_in_PBEsol": {"surface_cell_ang": [[12.41, 0.0], [0.0, 12.41]], "flat": {"shape": "a line", "raised_atoms": 0, "distances_between_neighbours_ang": [2.58], "each_atom's_nearest_in_the_slab_ang": ["Ta 2.62, Ta 2.66, N 2.71, N 2.89", "Ta 2.62, Ta 2.66, N 2.72, N 2.88"], "heights_over_the_clean_slab's_highest_atom_but_H_ang": [1.84, 1.84], "largest_move_of_a_slab_atom_but_H_ang": 0.33, "bader_charge_e": -1.2, "atoms'_Hirshfeld_moments_muB": [0.0, 0.0], "moment_of_the_cell_muB": 0.0, "work_function_eV": 3.9, "binding_within_the_cluster_lifted_off_and_frozen_eV": 3.62, "binding_of_that_frozen_cluster_to_the_slab_eV": 7.31, "distance_to_its_periodic_image_ang": 9.8, "atoms_from_its_middle_ang": ["Pt 0.00 -1.29 0.00", "Pt 0.00 1.29 0.00"], "nearest_slab_atoms_ang": ["Ta 1.55 1.50 -2.10", "Ta 1.55 -1.52 -2.10", "Ta -1.58 1.59 -2.12", "Ta -1.58 -1.61 -2.12", "N -0.05 -0.01 -2.38", "N -0.01 3.20 -2.14", "N -0.01 -3.23 -2.14"]}, "reacted": {"shape": "a line", "distances_between_neighbours_ang": [2.64], "each_atom's_nearest_in_the_slab_ang": ["Ta 2.58, Ta 2.71, N 2.78, N 2.93", "N 1.96"], "heights_over_the_clean_slab's_highest_atom_but_H_ang": [1.91, 1.51], "slab_bonds_parted": {"N–Ta": 3}, "largest_move_of_a_slab_atom_but_H_ang": 1.53, "bader_charge_e": -1.0, "atoms'_Hirshfeld_moments_muB": [0.0, 0.0], "moment_of_the_cell_muB": 0.0, "work_function_eV": 3.89, "distance_to_its_periodic_image_ang": 10.3, "atoms_from_its_middle_ang": ["Pt 1.12 0.67 0.20", "Pt -1.12 -0.67 -0.20"], "nearest_slab_atoms_ang": ["N -3.03 -0.75 -0.62", "Ta -0.24 0.93 -1.98", "Ta -0.30 -2.30 -2.07", "Ta 2.75 0.83 -1.96", "N 1.27 -0.83 -2.14", "N 1.19 2.56 -2.04", "Ta -3.39 0.75 -1.95", "Ta -3.40 -2.19 -1.95"]}}, "lone_adatom": {"binding_against_the_free_atom_eV": {"PBEsol": 5.16, "r²SCAN+rVV10": 5.08, "RPBE": 4.21}, "in_PBEsol": {"each_atom's_nearest_in_the_slab_ang": ["Ta 2.57, Ta 2.57, N 2.79, N 2.80"], "heights_over_the_clean_slab's_highest_atom_but_H_ang": [1.87], "largest_move_of_a_slab_atom_but_H_ang": 0.31, "bader_charge_e": -0.76, "atoms'_Hirshfeld_moments_muB": [0.0], "moment_of_the_cell_muB": 0.0, "work_function_eV": 3.7}}, "free_atom's_unpaired_electrons": {"PBEsol": 2.0, "r²SCAN+rVV10": 2.0, "RPBE": 2.0}, "bulk_metal_cohesive_energy_eV": {"PBEsol": 6.41, "r²SCAN+rVV10": 6.11, "RPBE": 4.83}, "clean_slab_in_PBEsol": {"work_function_eV": 3.39}, "notes_on_the_results": {"doubts": ["With 2 Pt a reacted structure lies lower in PBEsol, so the intact ones that the energies use are only metastable.", "The program questioned the state or energy of the lone adatom in r²SCAN+rVV10 (unconfirmed_state) and the free atom in PBEsol (fractionally_occupied_shell).", "The clean slab is magnetic in r²SCAN+rVV10, which may be an artefact, and the energies there include whatever of that magnetism the metal quenches."]}, "run_times": ["relaxations with a learned potential, and not DFT, 5 runs (97 to 98 atoms): 1 to 20 s each on one shared H100.", "search for a cluster's structures on the learned potential PET-MAD-S v1.6.0, 2 runs (97 to 98 atoms): 257 to 576 s each on 8 vCPUs (AMD EPYC).", "search for a cluster's structures on the learned potential PET-OMat-S v1.0.0, 2 runs (97 to 98 atoms): 227 to 546 s each on 8 vCPUs (AMD EPYC).", "PBEsol points of a first look at a cluster, in the DFT code, 8 runs (97 to 98 atoms): 150 to 278 s each on 8 vCPUs (AMD EPYC).", "PBEsol points of a first look at a cluster (first steps chosen on PET-MAD-S v1.6.0, corrected to them), in the DFT code, 5 runs (97 to 98 atoms): 197 to 262 s each on 8 vCPUs (AMD EPYC).", "PBEsol points of a first look at a cluster (first steps chosen on PET-OMat-S v1.0.0, corrected to them), in the DFT code, 7 runs (97 to 98 atoms): 182 to 277 s each on 8 vCPUs (AMD EPYC, Intel Xeon).", "PBEsol points that relax a cluster, in the DFT code, 2 runs (97 to 98 atoms): 241 to 317 s each on 8 vCPUs (AMD EPYC).", "PBEsol points that relax a cluster (first steps chosen on PET-MAD-S v1.6.0, corrected to them), in the DFT code, 3 runs (97 to 98 atoms): 262 to 550 s each on 8 vCPUs (AMD EPYC).", "PBEsol points that relax a cluster (first steps chosen on PET-OMat-S v1.0.0, corrected to them), in the DFT code, 4 runs (97 to 98 atoms): 264 to 1,615 s each on 8 vCPUs (AMD EPYC).", "PBEsol points that relax a cluster, with the search for lower states (first steps chosen on PET-OMat-S v1.0.0, corrected to them), in the DFT code, 2 runs (97 to 98 atoms): 589 to 846 s each on 32 vCPUs (AMD EPYC).", "PBEsol points that relax a cluster, with the search for lower states (first steps chosen on PET-MAD-S v1.6.0, corrected to them), in the DFT code, 2 runs (97 to 98 atoms): 777 to 919 s each on 32 vCPUs (AMD EPYC).", "r²SCAN+rVV10 points that relax a cluster, with the search for lower states (first steps chosen on PET-OMat-S v1.0.0, corrected to them), in the DFT code, 2 runs (97 to 98 atoms): 5,124 to 5,424 s each on 32 vCPUs (AMD EPYC).", "RPBE points that relax a cluster, with the search for lower states (first steps chosen on PET-OMat-S v1.0.0, corrected to them), in the DFT code, 2 runs (97 to 98 atoms): 1,485 to 2,179 s each on 32 vCPUs (AMD EPYC).", "PBEsol single points of a cluster lifted off its slab, with the search for lower states, in the DFT code (2 atoms): 59 s on 8 vCPUs (AMD EPYC).", "r²SCAN+rVV10 relaxation of a clean slab (96 atoms): 7,899 s on 16 vCPUs (AMD EPYC).", "PBEsol relaxation of a clean slab, 2 runs (96 atoms): 656 to 846 s each on 16 vCPUs (AMD EPYC).", "test of whether clusters break a slab's bonds, on the learned potential PET-MAD-S v1.6.0 (100 atoms): 145 s on 4 vCPUs (AMD EPYC).", "test of whether clusters break a slab's bonds, on the learned potential PET-OMat-S v1.0.0 (100 atoms): 116 s on 4 vCPUs (AMD EPYC).", "drawing of a cluster's random starts, 14 runs (97 to 102 atoms): 1 to 2 s each on 4 vCPUs (AMD EPYC).", "RPBE relaxation of a clean slab, 2 runs (96 atoms): 694 to 1,090 s each on 16 vCPUs (AMD EPYC).", "PBEsol single point of a clean slab, with the search for lower states, in the DFT code (96 atoms): 674 s on 16 vCPUs (AMD EPYC).", "PBEsol states of a free atom in the DFT code (1 atoms): 22 s on 8 vCPUs (AMD EPYC).", "PBEsol relaxation of a bulk metal in the DFT code (1 atoms): 7 s on 8 vCPUs (AMD EPYC).", "single point of the clean slab, with no result as it ran out of memory: 2,332 s on 16 vCPUs (AMD EPYC).", "r²SCAN+rVV10 single point of a clean slab, with the search for lower states, in the DFT code (96 atoms): 3,367 s on 32 vCPUs (Intel Xeon).", "r²SCAN+rVV10 states of a free atom in the DFT code (1 atoms): 323 s on 8 vCPUs (AMD EPYC).", "r²SCAN+rVV10 relaxation of a bulk metal in the DFT code (1 atoms): 10 s on 8 vCPUs (AMD EPYC).", "RPBE single point of a clean slab, with the search for lower states, in the DFT code (96 atoms): 895 s on 16 vCPUs (AMD EPYC).", "RPBE states of a free atom in the DFT code (1 atoms): 31 s on 8 vCPUs (AMD EPYC).", "RPBE relaxation of a bulk metal in the DFT code (1 atoms): 9 s on 8 vCPUs (AMD EPYC)."]}